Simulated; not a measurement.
{"formula": "Y2W2O7(TeO3)2", "space_group": "P-1", "property": "band gap", "method": {"name": "HSE06, without phonons or spin–orbit coupling, but for the values that name the coupling", "program": "dft"}, "notes": ["HSE06's band edges were sought on its k-mesh, at points where the ground state's bands lie at or near their edges, and where its own levels pointed to a narrower gap. So a place that symmetry doesn't fix is usually taken from those bands, and is only rough.", "The change that spin–orbit coupling makes to the gap is from HSE06 made self-consistent with it.", "Coordinates of k are in the reciprocal axes of the conventional cell."], "values": {"band_gap_eV": 4.46, "gap_type": "indirect", "valence_top_at": "zone-boundary point k = (0, 0.5, −0.5)", "conduction_bottom_at": "near k = (0.4, −0.29, 0.12)", "least_direct_gap_eV": 4.52, "least_direct_gap_at": "near k = (0.16, −0.38, 0.45)", "band_gap_with_spin_orbit_eV": 4.43, "least_direct_gap_with_spin_orbit_eV": 4.5}, "structure": {"cell": {"a": 6.509, "b": 6.869, "c": 11.413, "alpha": 90.39, "beta": 98.11, "gamma": 93.61}, "sites": [["Y", "2i", 0.1279, 0.382, 0.3622], ["Y", "2i", 0.2749, 0.8682, 0.8845], ["W", "2i", 0.2461, 0.8917, 0.187], ["W", "2i", 0.3845, 0.3642, 0.6996], ["Te", "2i", 0.2526, 0.3936, 0.0467], ["Te", "2i", 0.3346, 0.8138, 0.562], ["O", "2i", 0.0215, 0.0904, 0.8596], ["O", "2i", 0.075, 0.3286, 0.1575], ["O", "2i", 0.1204, 0.6457, 0.4894], ["O", "2i", 0.1437, 0.4437, 0.7218], ["O", "2i", 0.179, 0.8378, 0.687], ["O", "2i", 0.234, 0.6766, 0.0461], ["O", "2i", 0.2852, 0.0579, 0.3097], ["O", "2i", 0.2926, 0.6631, 0.2798], ["O", "2i", 0.3153, 0.2474, 0.559], ["O", "2i", 0.3477, 0.0512, 0.0685], ["O", "2i", 0.4182, 0.1556, 0.799], ["O", "2i", 0.483, 0.5831, 0.8568], ["O", "2i", 0.5003, 0.3965, 0.3755]], "relaxed_in": "r²SCAN", "starting_structure": "a guess, made by putting other elements into another crystal's structure, and relaxing or resizing it with learned potentials"}, "ground_state": {"method": "r²SCAN", "program": "dft", "energy_above_hull_meV_per_atom": 0, "band_gap_eV": 3.54, "band_gap_with_spin_orbit_eV": 3.51, "magnetic_order": "none"}, "notes_on_the_results": {"on_the_method": {"known_error": "In our tests on 35 oxides of early transition metals to which it gave over 4 eV, HSE06's gap was always wider than the measured one, mostly an edge of absorption, by 1.0 eV on average."}}, "run_times": {"this_property": ["HSE06 single point with band energies, 2 runs (38 atoms): 28 s (12 k-points, bands at 8 k-points) and 67 s (8 k-points, bands at 4 k-points) on 16 vCPUs.", "HSE06+SOC single point with band energies (38 atoms, 8 k-points, bands at 4 k-points): 4.3 min on 32 vCPUs (Intel Xeon).", "Together these used 2.7 vCPU-hours."]}}